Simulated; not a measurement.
{"reaction": "WBr5 + CH3 → WBr4 + CH3Br", "what": "Abstraction in the gas: CH3 takes Br from W.", "about": "One reaction of two uncharged molecules in the gas. The first is a precursor for atomic layer or chemical vapour deposition, a fragment of one or the product of its earlier exchanges, and the other a co-reactant, etchant, by-product or radical that it may meet. Such reactions run where doses overlap, and are only analogues of those on a surface. The reaction was listed by rule, so the same pair may react faster in another way, and its molecules may never have been made. Each is taken as a monomer, though some, such as BH3 and many of Al's, dimerise. Formulas show which atoms are joined, and no multiple bonds.", "method": {"program": "PySCF 2.15.1, in Gaussian basis sets with density fitting. Elements beyond Kr have scalar-relativistic core potentials, and lighter ones no relativity.", "search": "The learned potential OrbMol-v2 searched each molecule's shapes, conformers and spins. It sought the path from random guesses with the bonds half made, and by drawing the free molecules together, and followed each saddle down on both sides. Isomers of one complex are taken to interconvert freely.", "structures": "The lowest few forms of each molecule and the lowest path's saddles were relaxed in ωB97X-D3(BJ), in def2-TZVP with def2-SVP on C and H. So were that path's intermediates, and the reactants' complex and the deepest one where the potential binds them by over 34 kJ/mol, in one whole spin. That functional also gave the harmonic vibrations (by finite differences), the dipoles, the Mayer bond orders and the Hirshfeld charges, whose free atoms are spherical, spin-restricted Hartree–Fock ones.", "energies": "Single points on those structures in def2-TZVPD, with no counterpoise correction. ωB97M-V is the main method, and each molecule has the spin that is lowest in it. Open shells are unrestricted, and so is a singlet saddle, pair's complex or molecule with a partly filled d shell, where ωB97X-D3(BJ) finds that lower. Those states were tested for stability only in that functional, from which the others start. The d⁰ molecules of Cr, Ru and Os were tested too, unless a doubt says otherwise, but are taken as open shells only where all four functionals prefer that by 8 kJ/mol or more, since exact exchange favours it. Other singlet molecules are restricted and untested. r²SCAN has no exact exchange, and usually puts barriers too low. Spin–orbit coupling is left out, but for the levels of free O, OH and halogen atoms, which are from separate first-order PBE0 runs in our DFT code.", "CCSD(T)": "On restricted Hartree–Fock orbitals with a frozen core, in def2-TZVPP, plus MP2's change on going to def2-QZVPP. It isn't extrapolated to a complete basis. Transition metals' outer s and p shells, and the d shells of Ga to Br and In to I, are correlated in these valence bases with no counterpoise correction, which overbinds their saddles and complexes (by up to 26 kJ/mol, or 39%, in a few tests in MP2).", "thermal_terms": "Ideal gases at 1 bar, of rigid rotors with unscaled harmonic vibrations, each in one conformer. The entropy of modes under about 100 cm⁻¹ is damped by Grimme's formula. All the methods share these terms.", "rates": "Transition-state theory from the free reactants over each saddle, with Eckart's tunnelling. That is in series with their meeting, as hard spheres 5 Å across, and with the products' parting, by detailed balance with such a meeting (or for a single product, with its falling apart at kT/h). They're forward rates, in the limit of high pressure, with any complex in a steady state. An error of 10 kJ/mol changes one eightfold at 300 °C. The shared entropies' error can be tenfold too, and isn't in the spread."}, "known_errors": ["Against measurements on small molecules, ωB97M-V missed three of our five marks. Its reaction enthalpies are off by 7 kJ/mol on average (8%) in 27 cases with no transition metal, which passed, and by 20 (24%) in 14 with one, which missed. Its 16 rates of abstraction are off threefold on average, which passed. Its 12 other rates are off twentyfold, and their changes between like cases by 106%, which missed. The worst are its only two of transition metals: Ti(NMe2)4 with NH3 is ten million times too slow, for no known reason, and Fe(CO)4 with H2, which changes spin, 20,000 times too fast. Its 20 activation energies are off by 7 kJ/mol (42%), which missed. In that order CCSD(T), which lacks that Ti case, is off by 6%, 16%, elevenfold, eightfold and 21%. Four more cases have no calculated rate. Nearly all the rates are of silanes and germanes, and none is of Mo, W, Ru, Rh or Ir, nor of an exchange between centres, a silylation, an addition to an oxo or a transfer of O.", "In 47 random cases with a rate, most of them small, a separate search from other random starts gave one over ten times higher in 1 (2%), by 300,000 times, and over ten times lower in 2.", "DFT refines only the potential's lowest saddle for a stage, unless that fails. "], "molecules": {"WBr5": {"spin": "doublet", "reacting_bonds": ["W–Br 2.39 Å, order 1.20"], "charges_e": ["W +0.39"], "dipole_D": 1.19, "symmetry_number": 2}, "CH3": {"spin": "doublet", "dipole_D": 0.0, "symmetry_number": 6}, "WBr4": {"spin": "triplet", "other_spins_over_it_kJ_mol": {"singlet, as one determinant that mixes spins (⟨S²⟩ is 1.00 in ωB97M-V), so the pure spin's gap can be twice this": {"ωB97M-V": 30.9, "PW6B95-D3(BJ)": 29.7, "PBE0-D3(BJ)": 32.6, "r²SCAN-D4": 38.9}}, "charges_e": ["W +0.36"], "dipole_D": 0.01, "symmetry_number": 12}, "CH3Br": {"spin": "singlet", "reacting_bonds": ["C–Br 1.93 Å, order 1.00"], "charges_e": ["C -0.10"], "dipole_D": 1.89, "symmetry_number": 3}}, "reaction_enthalpy_at_298_K_kJ_mol": {"ωB97M-V": -130.0, "PW6B95-D3(BJ)": -108.4, "PBE0-D3(BJ)": -109.0, "r²SCAN-D4": -87.0, "CCSD(T)": -103.8, "range": "43.0 kJ/mol, 40% of their mean size", "signs": "agree"}, "of_which_zero_point_kJ_mol": 17.3, "reaction_entropy_at_298_K_J_mol_K": 1.3, "ωB97M-V_reaction_free_energy_at_1_bar_kJ_mol": {"100 °C": -130.1, "200 °C": -129.3, "300 °C": -128.1, "400 °C": -126.7}, "paths": [{"whole_spin": "triplet", "tries": 264, "path": "The lowest found. A lower one may exist.", "stages": [{"saddle_between": "the reactants' complex and the products' complex, by descents in DFT", "imaginary_mode_cm-1": "258i", "enthalpy_over_the_free_reactants_at_298_K_kJ_mol": {"ωB97M-V": 2.2, "PW6B95-D3(BJ)": -9.4, "PBE0-D3(BJ)": -10.3, "r²SCAN-D4": -12.5, "range": "14.7 kJ/mol, 171% of their mean size", "signs": "differ"}, "of_which_zero_point_kJ_mol": 6.2, "entropy_at_298_K_J_mol_K": -119.8, "parting": ["W–Br 2.43 Å, order 1.11"], "forming": ["C–Br 2.84 Å, order 0.14"], "charge_on_the_first_reactants_atoms_e": -0.03, "spin_on_them": 1.18, "structure_Å": "W 0.00 0.00 0.00; Br 0.81 2.23 0.59; Br 1.82 -0.96 1.22; Br -0.81 -2.24 -0.46; Br -2.02 0.43 1.20; Br 0.20 0.50 -2.31; C -1.30 -3.32 2.11; H -0.31 -3.07 2.48; H -2.14 -2.65 2.31; H -1.51 -4.34 1.77"}], "lowest_complexes_found": [{"what": "the products' complex", "enthalpy_over_the_free_reactants_at_298_K_kJ_mol": {"ωB97M-V": -169.7, "PW6B95-D3(BJ)": -145.4, "PBE0-D3(BJ)": -147.6, "r²SCAN-D4": -116.8, "range": "52.9 kJ/mol, 37% of their mean size", "signs": "agree"}, "entropy_at_298_K_J_mol_K": -139.8, "parting": ["W–Br 2.71 Å, order 0.42"], "forming": ["C–Br 1.93 Å, order 0.97"], "charge_on_the_first_reactants_atoms_e": -0.12, "spin_on_them": 1.99}]}], "rates": {"°C": [100, 200, 300, 400], "log10_rate_constant_cm3_per_molecule_and_s": {"ωB97M-V": [-13.1, -12.9, -12.8, -12.7], "PW6B95-D3(BJ)": [-11.5, -11.7, -11.8, -11.8], "PBE0-D3(BJ)": [-11.3, -11.6, -11.7, -11.8], "r²SCAN-D4": [-11.0, -11.3, -11.5, -11.6], "range": [2.1, 1.6, 1.3, 1.1]}, "ωB97M-V_log10_chance_per_collision": [-3.8, -3.8, -3.7, -3.6], "ωB97M-V_limited_at_300_°C_by": "a saddle", "ωB97M-V_tunnelling_factor_at_the_highest_saddle": [1.0, 1.0, 1.0, 1.0]}, "doubts": ["An open 5d shell has strong spin–orbit coupling, which is left out, and can move these energies by tens of kJ/mol.", "Some of these results are doubtful; see the notes after them."], "notes_on_the_results": {"doubts": ["Its highest saddle lies below the free reactants in electronic energy, where transition-state theory overstates the rate. No barrier was sought on the way into the complex before it."]}, "run_times": ["search over shapes, conformers and spins, with the learned potential OrbMol-v2, 4 runs (4 to 6 atoms): 13 to 18 s each on 4 vCPUs (AMD EPYC).", "ωB97X-D3(BJ) relaxations and vibrations, and single points in four functionals, in PySCF, 2 runs (5 to 6 atoms): 4,438 to 6,955 s each on 16 vCPUs (AMD EPYC).", "ωB97X-D3(BJ) relaxations and vibrations, and single points in four functionals, in PySCF, 2 runs (4 to 5 atoms): 17 to 45 s each on 4 vCPUs (AMD EPYC).", "search for a reaction's path, with the learned potential OrbMol-v2, 2 runs (10 atoms): 249 to 289 s each on 16 vCPUs (AMD EPYC).", "ωB97X-D3(BJ) saddle search and vibrations, and single points in four functionals, in PySCF (10 atoms): 6,631 s on 16 vCPUs (AMD EPYC).", "ωB97X-D3(BJ) relaxation of a complex, its vibrations, and single points in four functionals, in PySCF (10 atoms): 2,639 s on 16 vCPUs (AMD EPYC).", "ωB97X-D3(BJ) relaxation of a complex, in PySCF (10 atoms): 1,277 s on 16 vCPUs (AMD EPYC).", "CCSD(T) in a triple-zeta basis, and MP2 in that and a quadruple-zeta one, in PySCF, 2 runs (5 to 6 atoms): 3,268 to 10,660 s each on 32 vCPUs (Intel Xeon).", "CCSD(T) in a triple-zeta basis, and MP2 in that and a quadruple-zeta one, in PySCF, 2 runs (4 to 5 atoms): 11 to 26 s each on 4 vCPUs (AMD EPYC)."]}